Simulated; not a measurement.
{"series": "The wires of RuSi (CsCl type) along [100]", "what_changes": "the diameter, and with it the cross-section's shape and any surplus element", "about": "These values are gathered from the members' own records, and the series may have further members that aren't given here. A pair of members is compared in the methods that have both. The methods disagree on it if two put it in opposite orders, each by more than any stated margin, and it's otherwise too close to tell if one is within that margin. Signs are counted likewise. A percentage is null where the mean size is within the margin. Agreement between methods doesn't show that they're right.", "quantities": [{"quantity": "the ballistic conductance per area along [100], in 1/(fΩ m²)", "methods_and_checks": ["Plane-wave DFT in VASP, for perfect, free-standing cuts through the crystal, relaxed in r²SCAN in their shortest repeat, and scaled to each other method's lattice. PBEsol+SOC has spin–orbit coupling. Sizes are nominal. The ballistic conductance counts the open channels at 300 K, and isn't a resistivity. It hasn't been checked against measurements."], "members": [{"member": "0.47 nm, of Ru2Si2", "r²SCAN": 1.08, "PBEsol": 1.6, "RPBE": 1.5, "PBEsol+SOC": 1.57}, {"member": "0.57 nm, of Ru3Si3", "r²SCAN": 0.758, "PBEsol": 0.746, "RPBE": 0.712, "PBEsol+SOC": 0.775}, {"member": "0.81 nm, of Ru6Si6", "note": "It has moments in r²SCAN, unlike the bulk in these runs. r²SCAN tends to overestimate a metal's moments, so they may be too large or spurious. The methods differ by over half on the largest moment, which is part of their spread. Its moments gain only 6 meV, on few k-points, and weren't checked on denser ones, which removed some such gains in other wires.", "r²SCAN": 0.921, "PBEsol": 0.935, "RPBE": 0.92, "PBEsol+SOC": 0.904}, {"member": "0.93 nm, of Ru8Si8", "note": "It has moments in r²SCAN, unlike the bulk in these runs. r²SCAN tends to overestimate a metal's moments, so they may be too large or spurious. The methods differ by over half on the largest moment, which is part of their spread. Its moments gain only 7 meV, on few k-points, and weren't checked on denser ones, which removed some such gains in other wires.", "r²SCAN": 0.811, "PBEsol": 0.871, "RPBE": 0.83, "PBEsol+SOC": 0.854}], "agreement": {"margin": 0.01, "all methods": {"on_each_member's_sign": {"agree": 4, "disagree": 0}, "on_each_pair's_order": {"agree": 6, "disagree": 0}}, "PBEsol against r²SCAN": {"on_each_member's_sign": {"agree": 4, "disagree": 0}, "on_each_pair's_order": {"agree": 6, "disagree": 0}, "mean_difference": 0.145, "mean_absolute_difference_as_percent_of_the_mean_size": 17.0, "mean_absolute_difference_in_changes_between_members_as_percent_of_their_mean_size": 152.6}, "RPBE against r²SCAN": {"on_each_member's_sign": {"agree": 4, "disagree": 0}, "on_each_pair's_order": {"agree": 6, "disagree": 0}, "mean_difference": 0.098, "mean_absolute_difference_as_percent_of_the_mean_size": 13.6, "mean_absolute_difference_in_changes_between_members_as_percent_of_their_mean_size": 131.8}, "PBEsol+SOC against r²SCAN": {"on_each_member's_sign": {"agree": 4, "disagree": 0}, "on_each_pair's_order": {"agree": 6, "disagree": 0}, "mean_difference": 0.133, "mean_absolute_difference_as_percent_of_the_mean_size": 15.9, "mean_absolute_difference_in_changes_between_members_as_percent_of_their_mean_size": 143.8}}}, {"quantity": "the excess energy over the bulk and any surplus element, for the nominal surface, in J/m²", "methods_and_checks": ["Plane-wave DFT in VASP, for perfect, free-standing cuts through the crystal, relaxed in r²SCAN in their shortest repeat, and scaled to each other method's lattice. PBEsol+SOC has spin–orbit coupling. Sizes are nominal. The ballistic conductance counts the open channels at 300 K, and isn't a resistivity. It hasn't been checked against measurements."], "members": [{"member": "0.47 nm, of Ru2Si2", "r²SCAN": 2.63, "PBEsol": 2.86, "RPBE": 2.23}, {"member": "0.57 nm, of Ru3Si3", "r²SCAN": 2.46, "PBEsol": 2.71, "RPBE": 2.08}, {"member": "0.81 nm, of Ru6Si6", "note": "It has moments in r²SCAN, unlike the bulk in these runs. r²SCAN tends to overestimate a metal's moments, so they may be too large or spurious. The methods differ by over half on the largest moment, which is part of their spread. Its moments gain only 6 meV, on few k-points, and weren't checked on denser ones, which removed some such gains in other wires.", "r²SCAN": 2.32, "PBEsol": 2.55, "RPBE": 1.96}, {"member": "0.93 nm, of Ru8Si8", "note": "It has moments in r²SCAN, unlike the bulk in these runs. r²SCAN tends to overestimate a metal's moments, so they may be too large or spurious. The methods differ by over half on the largest moment, which is part of their spread. Its moments gain only 7 meV, on few k-points, and weren't checked on denser ones, which removed some such gains in other wires.", "r²SCAN": 2.25, "PBEsol": 2.48, "RPBE": 1.9}], "agreement": {"margin": 0.03, "all methods": {"on_each_member's_sign": {"agree": 4, "disagree": 0}, "on_each_pair's_order": {"agree": 6, "disagree": 0}}, "PBEsol against r²SCAN": {"on_each_member's_sign": {"agree": 4, "disagree": 0}, "on_each_pair's_order": {"agree": 6, "disagree": 0}, "mean_difference": 0.235, "mean_absolute_difference_as_percent_of_the_mean_size": 9.7, "mean_absolute_difference_in_changes_between_members_as_percent_of_their_mean_size": 4.7}, "RPBE against r²SCAN": {"on_each_member's_sign": {"agree": 4, "disagree": 0}, "on_each_pair's_order": {"agree": 6, "disagree": 0}, "mean_difference": -0.372, "mean_absolute_difference_as_percent_of_the_mean_size": 15.4, "mean_absolute_difference_in_changes_between_members_as_percent_of_their_mean_size": 13.3}}}]}